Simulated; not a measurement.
{"material": "Pnma TlAgTe(101) on P2₁ HfZrO₄(102) [ferroelectric hafnia (210)]", "family": "junctions of semiconductors and insulators", "design": {"substrate": "HfZrO4 P2_1", "film": "TlAgTe", "fit": 1}, "method": "One abrupt interface between two stoichiometric slabs in vacuum, at 0 K, with the film strained to the substrate. Indices are on the axes of each space group's standard setting. Each crystal was relaxed beforehand in r²SCAN+rVV10 in VASP. The learned potential PET-MAD ranked its faces and endings, and with D3 chose the arrangement, and but for magnetic metals and some other magnets set the film's thinning and inner displacements and each slab's far face, which DFT holds as they are. r²SCAN+rVV10 in our DFT code (PAW, 480 eV, dipole correction) relaxed up to 6 Å on each side of the interface, and the same atoms of each slab alone, for up to three pairs of endings. The values are those of the pair with the highest work of separation less the cost of its two cuts, which is the potential's less what the bare slabs gain in DFT. Band edges are those of the unstrained bulk crystals in HSE06, plus any spin–orbit shift from r²SCAN in VASP, lined up by the atoms' potentials in each slab's middle, and followed to the interface along any field there.", "check_against_measurements": {"summary": "The valence offsets were compared with published measurements on 103 pairs, whatever face was measured, and the conduction offsets on 40, many of them derived from measured gaps. They were 0.91 and 0.93 eV off (root mean square). Half of the valence offsets were within 0.38 eV, but 19 missed by over 1 eV, and the worst by 3.9 eV. Sorted afterwards, those with a face that is said to be made neutral by a partly filled plane, or with a warning of a field, did no better than predicting no change, and those with a gap of over 6 eV were about 1.2 eV off. The work and the dipole are unchecked. About a fifth of the library was added after this comparison: most of its magnets, ordered alloys and semimetals, every crystal of over 24 atoms, and those with Pr, Nd or a noble gas.", "properties": {"valence offset": {"bar": "missed, with a mean error in a change of 0.92 eV, against a bar of 0.35 and 1.76 for predicting no change", "least_change_taken_as_resolved": "0.95 eV"}, "conduction offset": {"bar": "missed, with a mean error in a change of 0.70 eV, against a bar of 0.35 and 1.42 for predicting no change", "least_change_taken_as_resolved": "0.95 eV"}}}, "warnings": ["Spin–orbit coupling may close or invert TlAgTe's gap, which these edges don't allow for, so they may be out by a few tenths of an eV.", "HfZrO₄ is a small ordered cell, which stands for a crystal whose mixed atoms are usually disordered. Its gap and band edges may differ from a random one's by a few tenths of an eV.", "Nothing tests how far the two crystals would react in time, or whether this interface could be grown. Other faces, endings or oxygen contents can give very different values."], "substrate": {"formula": "HfZrO4", "space_group": "P2_1", "lattice_lengths_A": [5.039, 5.06, 5.247], "face": "(102)", "cells_in_the_ending": 1, "outer_planes_before_relaxing": "ZrO, HfO₂ at 0.4 Å, O₃ at 0.9 Å, HfO at 1.3 Å", "on_the_relaxed_bare_face": "each element's outermost atom lies at a depth of 0.0 Å for O, 0.7 Å for Hf and 0.8 Å for Zr", "hse06_gap_eV": 5.72, "r2scan_rvv10_gap_without_spin_orbit_coupling_eV": 4.6, "spin_orbit_coupling_included": true, "bare_ionisation_energy_eV": 7.65, "bare_electron_affinity_eV": 1.93}, "film": {"formula": "TlAgTe", "space_group": "Pnma", "lattice_lengths_A": [8.725, 4.876, 7.83], "face": "(101)", "cells_in_the_ending": 1, "outer_planes_before_relaxing": "Tl₂Te, Ag at 0.5 Å, AgTe at 1.5 Å, AgTe at 2.4 Å", "on_the_relaxed_bare_face": "each element's outermost atom lies at a depth of 0.0 Å for Tl, 0.1 Å for Te and 1.3 Å for Ag", "note": "The lattice lengths are the unstrained crystal's, and the bare levels the strained film's.", "hse06_gap_eV": 0.88, "r2scan_rvv10_gap_without_spin_orbit_coupling_eV": 0.83, "spin_orbit_coupling_included": true, "bare_ionisation_energy_eV": 4.45, "bare_electron_affinity_eV": 3.57}, "fit": "1 cell of TlAgTe(101) on 1 of HfZrO₄(102), with [010] along [010], in 57.5 Å² and 144 atoms; the film is strained by +3.8% and −3.1% in the plane and −0.7% along its normal", "values": {"valence_offset_eV": 3.12, "conduction_offset_eV": -1.72, "work_of_separation_J_per_m2": 0.9, "shortest_distance_across_A": 2.46, "interface_dipole_eV": -0.08, "alignment": "straddling (type I), with the lower conduction edge in TlAgTe and the higher valence edge in TlAgTe"}, "standard_errors": {}, "definitions": {"valence_offset_eV": "The film's valence edge less the substrate's.", "conduction_offset_eV": "The film's conduction edge less the substrate's.", "work_of_separation_J_per_m2": "The energy to part the interface into two relaxed slabs, with the film still strained.", "shortest_distance_across_A": "The shortest distance between an atom of the substrate and one of the film.", "interface_dipole_eV": "How far joining raises the film's levels against the substrate's, from where a common vacuum level puts them."}, "search": ["the learned potential PET-MAD, with D3's dispersion, relaxed 32 placings, and has a work of separation of 0.93 J/m² for this one", "HfZrO₄ ends, before relaxing and in one cell of its face, in ZrO, HfO₂ at 0.4 Å, O₃ at 0.9 Å, HfO at 1.3 Å", "TlAgTe ends, before relaxing and in one cell of its face, in Tl₂Te, Ag at 0.5 Å, AgTe at 1.5 Å, AgTe at 2.4 Å", "HfZrO₄'s indices are on its ordered cell's axes, and its (102) is the (210) face of its parent ferroelectric hafnia"], "other_endings": [], "bonding": "shortest distance across 2.46 Å (Ag–O, the film's atom first); contacts within 1.17 times their covalent radii and 0.7 Å of both atoms' shortest: Ag–O 1.7 per nm² at 2.46 Å, Te–Hf 1.7 per nm² at 3.03 Å, Te–Zr 1.7 per nm² at 3.14 Å, Ag–Hf 1.7 per nm² at 3.72 Å", "structure": {"cell_A": [[5.06, 0.0, 0.0], [0.0, 11.364, 0.0], [0.0, 0.0, 56.0]], "symbols": "O Zr Hf O O O O O O Hf Zr O O Zr Hf O O O O O O Hf Zr O O Zr Hf O O O O O O Hf Zr O O Zr Hf O O O O O O Hf Zr O O Zr Hf O O O O O O Hf Zr O O Zr Hf O O O O O O Hf Zr O O Zr Hf O O O O O O Hf Zr O O Zr Hf O O O O O O Hf Zr O Tl Tl Te Ag Ag Te Te Ag Ag Te Tl Tl Tl Tl Te Ag Ag Te Te Ag Ag Te Tl Tl Tl Tl Te Ag Ag Te Te Ag Ag Te Tl Tl Tl Tl Te Ag Ag Te Te Ag Ag Te Tl Tl", "substrate_atoms": 96, "positions_from_the_learned_potential_A": [[4.17, 6.34, 7.53], [2.98, 5.01, 8.34], [4.89, 10.66, 8.22], [3.86, 0.82, 7.55], [3.68, 9.04, 8.32], [1.1, 8.94, 8.49], [4.1, 3.39, 8.52], [1.58, 3.36, 8.6], [1.57, 0.05, 8.92], [2.76, 1.75, 8.95], [4.93, 7.43, 9.05], [1.62, 6.2, 9.26], [4.12, 10.9, 10.02], [2.41, 9.54, 9.94], [0.18, 3.65, 10.21], [4.08, 5.52, 10.07], [3.9, 2.05, 10.63], [1.35, 1.99, 10.85], [3.73, 8.04, 10.76], [1.19, 8.0, 10.96], [1.83, 4.45, 11.26], [2.45, 6.37, 11.29], [0.04, 0.49, 11.61], [1.76, 10.67, 11.57], [4.41, 3.86, 12.28], [2.59, 2.76, 12.36], [5.04, 8.24, 12.63], [4.31, 10.13, 12.64], [3.78, 6.53, 12.94], [1.25, 6.46, 13.09], [3.78, 1.19, 13.14], [1.25, 1.12, 13.3], [1.8, 8.88, 13.57], [2.52, 10.78, 13.59], [5.04, 4.94, 13.88], [1.83, 3.84, 13.91], [4.36, 8.28, 14.65], [2.51, 7.18, 14.68], [5.05, 1.33, 14.97], [4.34, 3.24, 14.99], [3.78, 11.0, 15.26], [1.25, 10.93, 15.42], [3.78, 5.66, 15.47], [1.25, 5.59, 15.62], [1.8, 1.99, 15.9], [2.52, 3.89, 15.92], [5.04, 9.41, 16.21], [1.83, 8.31, 16.23], [4.36, 1.39, 16.98], [2.51, 0.29, 17.0], [5.05, 5.8, 17.29], [4.34, 7.71, 17.32], [3.78, 4.1, 17.59], [1.25, 4.03, 17.74], [3.78, 10.13, 17.79], [1.25, 10.06, 17.95], [1.8, 6.46, 18.22], [2.52, 8.36, 18.25], [5.04, 2.51, 18.54], [1.83, 1.41, 18.56], [4.36, 5.86, 19.31], [2.51, 4.76, 19.33], [5.05, 10.27, 19.62], [4.34, 0.81, 19.64], [3.78, 8.57, 19.92], [1.25, 8.5, 20.07], [3.78, 3.24, 20.12], [1.26, 3.16, 20.33], [1.77, 10.94, 20.58], [2.52, 1.45, 20.57], [0.03, 6.94, 20.83], [1.84, 5.81, 20.94], [4.29, 10.4, 21.63], [2.55, 9.23, 21.63], [5.01, 3.35, 21.95], [4.32, 5.24, 21.98], [3.73, 1.73, 22.26], [1.21, 1.63, 22.46], [3.85, 7.68, 22.35], [1.34, 7.63, 22.57], [1.56, 4.15, 23.19], [2.64, 5.99, 22.99], [4.98, 0.12, 23.24], [1.62, 10.2, 23.21], [4.2, 3.47, 24.05], [2.41, 2.27, 24.11], [0.13, 7.92, 24.17], [4.09, 9.64, 24.2], [4.02, 6.32, 24.6], [1.47, 6.26, 24.71], [3.66, 0.75, 24.67], [1.19, 0.65, 24.96], [1.32, 8.82, 25.54], [2.43, 10.39, 25.1], [0.34, 4.69, 25.08], [1.72, 3.33, 25.71], [1.73, 8.94, 48.28], [4.24, 3.08, 48.47], [1.72, 0.81, 48.24], [4.22, 6.41, 47.03], [4.24, 0.14, 47.1], [1.69, 5.28, 47.17], [4.28, 8.96, 45.87], [1.73, 2.73, 46.01], [1.76, 7.41, 45.18], [4.25, 2.12, 44.77], [1.73, 11.13, 44.7], [4.28, 5.42, 44.24], [1.73, 3.61, 42.62], [4.26, 9.48, 42.48], [1.73, 7.12, 42.35], [4.26, 1.41, 42.07], [4.26, 6.35, 41.2], [1.73, 0.38, 41.14], [4.26, 3.74, 40.2], [1.73, 9.13, 40.14], [1.74, 2.71, 39.27], [4.26, 8.36, 39.0], [1.73, 6.01, 38.86], [4.26, 0.51, 38.72], [1.73, 9.9, 36.83], [4.26, 4.41, 36.69], [1.73, 2.05, 36.56], [4.26, 7.71, 36.28], [4.26, 1.28, 35.42], [1.73, 6.68, 35.35], [4.26, 10.03, 34.41], [1.73, 4.06, 34.35], [1.74, 9.01, 33.48], [4.26, 3.29, 33.21], [1.73, 0.94, 33.07], [4.26, 6.8, 32.93], [1.72, 4.83, 31.1], [4.17, 10.76, 30.9], [1.82, 8.26, 30.79], [4.22, 2.88, 30.34], [4.39, 7.56, 29.56], [1.68, 1.64, 29.79], [4.78, 5.08, 28.16], [1.55, 10.39, 28.73], [2.37, 3.69, 28.0], [4.05, 9.87, 27.63], [2.2, 7.16, 27.23], [4.79, 1.59, 26.97]], "relaxed_positions_A": [[4.17, 6.34, 7.53], [2.98, 5.01, 8.34], [4.89, 10.66, 8.22], [3.86, 0.82, 7.55], [3.68, 9.04, 8.32], [1.1, 8.94, 8.49], [4.1, 3.39, 8.52], [1.58, 3.36, 8.6], [1.57, 0.05, 8.92], [2.76, 1.75, 8.95], [4.93, 7.43, 9.05], [1.62, 6.2, 9.26], [4.12, 10.9, 10.02], [2.41, 9.54, 9.94], [0.18, 3.65, 10.21], [4.08, 5.52, 10.07], [3.9, 2.05, 10.63], [1.35, 1.99, 10.85], [3.73, 8.04, 10.76], [1.19, 8.0, 10.96], [1.83, 4.45, 11.26], [2.45, 6.37, 11.29], [0.04, 0.49, 11.61], [1.76, 10.67, 11.57], [4.41, 3.86, 12.28], [2.59, 2.76, 12.36], [5.04, 8.24, 12.63], [4.31, 10.13, 12.64], [3.78, 6.53, 12.94], [1.25, 6.46, 13.09], [3.78, 1.19, 13.14], [1.25, 1.12, 13.3], [1.8, 8.88, 13.57], [2.52, 10.78, 13.59], [5.04, 4.94, 13.88], [1.83, 3.84, 13.91], [4.36, 8.28, 14.65], [2.51, 7.18, 14.68], [5.05, 1.33, 14.97], [4.34, 3.24, 14.99], [3.78, 11.0, 15.26], [1.25, 10.93, 15.42], [3.78, 5.66, 15.47], [1.25, 5.59, 15.62], [1.8, 1.99, 15.9], [2.52, 3.89, 15.92], [5.04, 9.41, 16.21], [1.83, 8.31, 16.23], [4.36, 1.39, 16.98], [2.51, 0.29, 17.0], [5.05, 5.8, 17.29], [4.34, 7.71, 17.32], [3.78, 4.1, 17.59], [1.25, 4.03, 17.74], [3.78, 10.13, 17.79], [1.25, 10.06, 17.95], [1.8, 6.46, 18.22], [2.52, 8.36, 18.25], [5.04, 2.51, 18.54], [1.83, 1.41, 18.56], [4.36, 5.86, 19.31], [2.51, 4.76, 19.33], [5.05, 10.27, 19.62], [4.34, 0.81, 19.64], [3.78, 8.57, 19.92], [1.25, 8.5, 20.07], [3.78, 3.24, 20.12], [1.25, 3.15, 20.32], [1.79, 10.93, 20.56], [2.51, 1.45, 20.59], [0.03, 6.94, 20.84], [1.85, 5.81, 20.93], [4.3, 10.39, 21.61], [2.55, 9.23, 21.64], [5.01, 3.35, 21.96], [4.33, 5.24, 21.98], [3.73, 1.73, 22.26], [1.21, 1.62, 22.46], [3.84, 7.68, 22.35], [1.33, 7.62, 22.57], [1.57, 4.14, 23.16], [2.64, 5.98, 22.99], [4.98, 0.11, 23.25], [1.63, 10.2, 23.2], [4.2, 3.47, 24.04], [2.41, 2.27, 24.11], [0.13, 7.91, 24.18], [4.09, 9.64, 24.18], [4.01, 6.31, 24.6], [1.46, 6.25, 24.71], [3.66, 0.75, 24.67], [1.18, 0.65, 24.96], [1.34, 8.8, 25.51], [2.44, 10.39, 25.1], [0.33, 4.68, 25.1], [1.71, 3.32, 25.7], [1.73, 8.96, 48.29], [4.24, 3.1, 48.48], [1.72, 0.83, 48.25], [4.22, 6.44, 47.04], [4.25, 0.16, 47.11], [1.69, 5.3, 47.18], [4.28, 8.98, 45.88], [1.73, 2.75, 46.02], [1.76, 7.43, 45.19], [4.26, 2.14, 44.78], [1.73, 11.15, 44.72], [4.28, 5.44, 44.25], [1.73, 3.63, 42.63], [4.26, 9.5, 42.49], [1.74, 7.14, 42.36], [4.27, 1.44, 42.08], [4.27, 6.37, 41.22], [1.74, 0.41, 41.15], [4.27, 3.76, 40.21], [1.73, 9.15, 40.15], [1.74, 2.73, 39.28], [4.27, 8.38, 39.01], [1.73, 6.03, 38.87], [4.27, 0.53, 38.73], [1.73, 9.92, 36.84], [4.26, 4.43, 36.7], [1.74, 2.08, 36.57], [4.27, 7.73, 36.29], [4.27, 1.3, 35.43], [1.74, 6.7, 35.36], [4.27, 10.05, 34.42], [1.73, 4.08, 34.36], [1.74, 9.03, 33.49], [4.27, 3.31, 33.22], [1.73, 0.96, 33.08], [4.27, 6.83, 32.94], [1.7, 4.8, 31.13], [4.17, 10.74, 30.92], [1.82, 8.26, 30.79], [4.18, 2.82, 30.39], [4.4, 7.53, 29.6], [1.66, 1.62, 29.78], [4.77, 5.07, 28.15], [1.57, 10.38, 28.72], [2.39, 3.68, 28.03], [4.06, 9.86, 27.61], [2.19, 7.18, 27.27], [4.79, 1.59, 27.0]], "largest_force_eV_per_A": 0.022}, "run_times": ["structure search with the learned potential PET-MAD and D3 (144 atoms): 608 s on 16 vCPUs (AMD EPYC).", "r²SCAN+rVV10 potentials and edges of a bulk crystal in our DFT code, 2 runs (12 atoms): 9 to 13 s each on 16 vCPUs (AMD EPYC).", "HSE06 band edges of a bulk crystal in our DFT code, 2 runs (12 atoms): 15 to 20 s each on 16 vCPUs (AMD EPYC, Intel Xeon).", "r²SCAN+rVV10 relaxation of a slab in our DFT code, 3 runs (48 to 144 atoms): 70 to 821 s each on 16 vCPUs (AMD EPYC, Intel Xeon).", "r²SCAN+rVV10 single point of a slab in our DFT code, 3 runs (48 to 144 atoms): 41 to 258 s each on 16 vCPUs (Intel Xeon)."]}